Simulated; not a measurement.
{"formula": "NaPdGaO4", "space_group": "Imma", "property": "orbital make-up of the electronic states", "method": {"name": "r²SCAN, with Löwdin's projections of the states", "program": "our DFT code", "known_error": "In our tests on 61 crystals, our DFT code and VASP agreed within 0.05 eV on a centre and 1 point on a share nine times in ten, but another choice of orbitals often changes a share by 10 to 60% of itself, and typically moves a centre by 0.1 eV, or by 0.3 for an early metal's d and 0.7 for a metal's p."}, "notes": ["Our DFT code projects the states on free atoms' orbitals, made orthogonal by Löwdin's method, and our own script averages over energy, so counts and shares are approximate.", "A shell's centre is the mean energy of the middle 80% of its filled states, over all its element's atoms, and its marks are the means around their 10% and 90% points. Its count includes its share of the bonds, so a formally empty shell has one too.", "What a shell has below the lowest energy that is counted, as in the 2s bands of N, O and F, is left out, so its count can be short.", "Energies are from the valence-band top, and states are counted down to −12 eV, or −17 for Ga 4s. A shell may have gaps between its marks, so its centre is a mean and needn't be a level. Weight in a distant band can pull a mark far out, and the centre too.", "The shares of the highest filled and the lowest empty state are means over any states that are degenerate with them. Those within 0.3 eV can differ, since a flatter band nearby can outweigh that state.", "The rest of the states lies in shells that aren't named, such as most elements' outer s, or in no orbital, as between the atoms. Most metals' empty p shells aren't projected on, so their neighbours' counts and shares take in part of that weight.", "The remaining notes are on the crystal's structure and ground state.", "In our tests on compounds of Rh, Ir, Pd, Pt or Au with oxygen or a halogen, the gap in r²SCAN was typically 30 to 50% narrower than HSE06's, which may itself be too wide."], "values": {"filled_shells": {"Pd 4d": {"electrons_per_atom": 7.9, "centre_eV": -3.61, "lower_mark_eV": -6.0, "upper_mark_eV": -0.9}, "Ga 4s": {"electrons_per_atom": 0.5, "centre_eV": -5.33, "lower_mark_eV": -6.6, "upper_mark_eV": -2.2}, "Ga 4p": {"electrons_per_atom": 0.7, "centre_eV": -3.72, "lower_mark_eV": -5.9, "upper_mark_eV": -1.3}, "O 2p": {"electrons_per_atom": 4.9, "centre_eV": -2.79, "lower_mark_eV": -5.7, "upper_mark_eV": -0.7}}, "shares_within_0.3_eV_of_the_valence_band_top_percent": {"O 2p": 79, "Pd 4d": 19, "the rest": 3}, "shares_within_0.3_eV_of_the_conduction_band_bottom_percent": {"Pd 4d": 45, "O 2p": 42, "Ga 4p": 3, "the rest": 10}, "shares_of_the_highest_filled_state_percent": {"O 2p": 82, "Pd 4d": 16, "the rest": 2}, "shares_of_the_lowest_empty_state_percent": {"Pd 4d": 46, "O 2p": 30, "Ga 4p": 9, "the rest": 15}}, "structure": {"cell": {"a": 5.98, "b": 6.214, "c": 8.719}, "sites": [["Na", "4e", 0, 0.25, 0.6378], ["Pd", "4a", 0, 0, 0], ["Ga", "4c", 0.25, 0.25, 0.25], ["O", "8h", 0, 0.0402, 0.2305], ["O", "8i", 0.2152, 0.25, 0.0177]], "relaxed_in": "r²SCAN", "starting_structure": "a guess, made by putting other elements into another crystal's structure, and relaxing or resizing it with learned potentials"}, "ground_state": {"method": "r²SCAN", "program": "our DFT code", "energy_above_hull_meV_per_atom": 5, "magnetic_order": "none"}, "run_times": {"this_property": ["Our DFT code, r²SCAN single point with density of states (14 atoms, 6×6×6 k-mesh, 13×13×13 k-mesh for the density of states): 15 s on 16 vCPUs (AMD EPYC)."]}}